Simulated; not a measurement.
{"material": "F-43m BN(110) on R-3 ZnPtF₆(01-12)", "family": "junctions of semiconductors and insulators", "design": {"substrate": "ZnPtF6", "film": "BN F-43m", "fit": 1}, "method": "One abrupt interface between two stoichiometric slabs in vacuum, at 0 K, with the film strained to the substrate. Indices are on the axes of each space group's standard setting. Each crystal was relaxed beforehand in r²SCAN+rVV10 in VASP. The learned potential PET-MAD ranked its faces and endings, and with D3 chose the arrangement, and but for magnetic metals and some other magnets set the film's thinning and inner displacements and each slab's far face, which DFT holds as they are. r²SCAN+rVV10 in our DFT code (PAW, 480 eV, dipole correction) relaxed up to 6 Å on each side of the interface, and the same atoms of each slab alone, for up to three pairs of endings. The values are those of the pair with the highest work of separation less the cost of its two cuts, which is the potential's less what the bare slabs gain in DFT. Band edges are those of the unstrained bulk crystals in HSE06, plus any spin–orbit shift from r²SCAN in VASP, lined up by the atoms' potentials in each slab's middle, and followed to the interface along any field there.", "check_against_measurements": {"summary": "The valence offsets were compared with published measurements on 103 pairs, whatever face was measured, and the conduction offsets on 40, many of them derived from measured gaps. They were 0.91 and 0.93 eV off (root mean square). Half of the valence offsets were within 0.38 eV, but 19 missed by over 1 eV, and the worst by 3.9 eV. Sorted afterwards, those with a face that is said to be made neutral by a partly filled plane, or with a warning of a field, did no better than predicting no change, and those with a gap of over 6 eV were about 1.2 eV off. The work and the dipole are unchecked. About a fifth of the library was added after this comparison: most of its magnets, ordered alloys and semimetals, every crystal of over 24 atoms, and those with Pr, Nd or a noble gas.", "properties": {"valence offset": {"bar": "missed, with a mean error in a change of 0.92 eV, against a bar of 0.35 and 1.76 for predicting no change", "least_change_taken_as_resolved": "0.95 eV"}, "conduction offset": {"bar": "missed, with a mean error in a change of 0.70 eV, against a bar of 0.35 and 1.42 for predicting no change", "least_change_taken_as_resolved": "0.95 eV"}}}, "known_limit": "Our DFT code often warns that a k-mesh, which is shifted off Γ, lacks the crystal's symmetry. For 107 bulk crystals with that warning, the HSE06 gaps were within 0.1 eV of VASP's. Its effect on the slabs is untested.", "warnings": ["Nothing tests how far the two crystals would react in time, or whether this interface could be grown. Other faces, endings or oxygen contents can give very different values."], "caution": "Some of these results are doubtful; see the notes after them.", "substrate": {"formula": "ZnPtF6", "space_group": "R-3", "lattice_lengths_A": [4.885, 4.885, 13.763], "face": "(01-12)", "cells_in_the_ending": 1, "outer_planes_before_relaxing": "F, F₂ at 1.2 Å, ZnPt at 1.8 Å, F₂ at 2.4 Å (the cut goes through a plane of F₂, and leaves it partly filled, with F)", "on_the_relaxed_bare_face": "each element's outermost atom lies at a depth of 0.0 Å for F, 1.7 Å for Pt and 1.9 Å for Zn", "hse06_gap_eV": 4.27, "r2scan_rvv10_gap_without_spin_orbit_coupling_eV": 2.73, "spin_orbit_coupling_included": true, "bare_ionisation_energy_eV": 10.17, "bare_electron_affinity_eV": 5.9}, "film": {"formula": "BN", "space_group": "F-43m", "lattice_lengths_A": [3.611, 3.611, 3.611], "face": "(110)", "cells_in_the_ending": 1, "outer_planes_before_relaxing": "BN, BN at 1.3 Å, BN at 2.6 Å", "on_the_relaxed_bare_face": "each element's outermost atom lies at a depth of 0.0 Å for N and 0.2 Å for B", "note": "The lattice lengths are the unstrained crystal's, and the bare levels the strained film's.", "hse06_gap_eV": 5.79, "r2scan_rvv10_gap_without_spin_orbit_coupling_eV": 4.96, "spin_orbit_coupling_included": false, "bare_ionisation_energy_eV": 7.87, "bare_electron_affinity_eV": 2.08}, "fit": "6 cells of BN(110) on 2 of ZnPtF₆(01-12), with [1-10] along [2-1-10], in 52.6 Å² and 212 atoms; the film is strained by −0.6% and −4.3% in the plane and +0.1% along its normal", "values": {"valence_offset_eV": 1.29, "conduction_offset_eV": 2.81, "work_of_separation_J_per_m2": 0.76, "shortest_distance_across_A": 1.44, "interface_dipole_eV": -1.01, "alignment": "staggered (type II), with the lower conduction edge in ZnPtF₆ and the higher valence edge in BN"}, "standard_errors": {}, "definitions": {"valence_offset_eV": "The film's valence edge less the substrate's.", "conduction_offset_eV": "The film's conduction edge less the substrate's.", "work_of_separation_J_per_m2": "The energy to part the interface into two relaxed slabs, with the film still strained.", "shortest_distance_across_A": "The shortest distance between an atom of the substrate and one of the film.", "interface_dipole_eV": "How far joining raises the film's levels against the substrate's, from where a common vacuum level puts them."}, "search": ["the learned potential PET-MAD, with D3's dispersion, relaxed 32 placings, and has a work of separation of 1.07 J/m² for this one", "ZnPtF₆ ends, before relaxing and in one cell of its face, in F, F₂ at 1.2 Å, ZnPt at 1.8 Å, F₂ at 2.4 Å (the cut goes through a plane of F₂, and leaves it partly filled, with F)", "BN ends, before relaxing and in one cell of its face, in BN, BN at 1.3 Å, BN at 2.6 Å"], "other_endings": [], "bonding": "shortest distance across 1.44 Å (B–F, the film's atom first); contacts within 1.17 times their covalent radii and 0.7 Å of both atoms' shortest: B–F 3.8 per nm² at 1.44–1.56 Å, N–Zn 1.9 per nm² at 2.12 Å, N–Pt 1.9 per nm² at 2.18 Å", "structure": {"cell_A": [[4.885, 0.0, 0.0], [0.0, 10.77, 0.0], [0.0, 0.0, 44.8]], "symbols": "F F F Zn Pt F F F F F F Zn Pt F F F F F F Zn Pt F F F F F F Zn Pt F F F F F F Zn Pt F F F F F F Zn Pt F F F F F F Zn Pt F F F F F F Zn Pt F F F F F F Zn Pt F F F F F F Zn Pt F F F B N B N B N B N B N B N B N B N B N B N B N B N B N B N B N B N B N B N B N B N B N B N B N B N B N B N B N B N B N B N B N B N B N B N B N B N B N B N B N B N B N B N B N B N B N B N B N B N B N B N B N B N B N B N B N B N B N B N B N B N B N B N B N B N B N B N", "substrate_atoms": 80, "positions_from_the_learned_potential_A": [[3.17, 4.91, 6.56], [0.87, 0.3, 7.74], [1.58, 3.0, 7.72], [0.08, 1.94, 8.48], [2.44, 4.66, 8.29], [3.28, 0.95, 8.84], [4.01, 3.64, 8.82], [1.68, 4.38, 10.11], [0.84, 1.69, 10.26], [3.33, 2.42, 11.39], [4.09, 5.15, 11.4], [2.43, 4.13, 11.96], [0.01, 1.43, 12.0], [0.8, 3.12, 12.56], [1.59, 0.46, 12.58], [4.09, 1.19, 13.76], [3.23, 3.89, 13.82], [0.85, 4.62, 15.0], [1.64, 1.96, 15.02], [0.0, 0.95, 15.59], [2.44, 3.65, 15.59], [3.24, 5.33, 16.17], [4.03, 2.68, 16.18], [1.65, 3.4, 17.36], [0.79, 0.72, 17.43], [3.3, 1.45, 18.6], [4.09, 4.18, 18.62], [2.43, 3.18, 19.11], [0.02, 0.46, 19.21], [0.85, 2.14, 19.79], [1.57, 4.87, 19.81], [4.18, 0.14, 21.05], [3.3, 2.84, 20.93], [0.79, 3.51, 21.99], [1.71, 0.83, 22.22], [0.02, 0.09, 22.96], [2.4, 2.62, 22.61], [3.15, 4.37, 22.96], [3.97, 1.76, 23.34], [1.28, 2.3, 24.26], [3.17, 10.29, 6.56], [0.87, 5.69, 7.74], [1.58, 8.38, 7.72], [0.08, 7.33, 8.48], [2.44, 10.05, 8.29], [3.28, 6.34, 8.84], [4.01, 9.02, 8.82], [1.68, 9.76, 10.11], [0.84, 7.07, 10.26], [3.33, 7.8, 11.39], [4.09, 10.53, 11.4], [2.43, 9.52, 11.96], [0.01, 6.82, 12.0], [0.8, 8.5, 12.56], [1.59, 5.85, 12.58], [4.09, 6.57, 13.76], [3.23, 9.28, 13.82], [0.85, 10.0, 15.0], [1.64, 7.35, 15.02], [0.0, 6.34, 15.59], [2.44, 9.03, 15.59], [3.24, 10.72, 16.17], [4.03, 8.06, 16.18], [1.65, 8.79, 17.36], [0.79, 6.11, 17.43], [3.3, 6.83, 18.6], [4.09, 9.56, 18.62], [2.46, 8.54, 19.22], [4.88, 5.87, 19.17], [0.8, 7.55, 19.77], [1.6, 10.25, 19.81], [4.04, 5.64, 20.92], [3.01, 8.49, 21.33], [0.98, 9.17, 23.16], [1.59, 6.62, 22.16], [0.14, 5.25, 22.57], [2.53, 7.95, 23.18], [3.6, 9.42, 24.13], [4.02, 6.74, 23.33], [1.19, 5.72, 24.26], [3.66, 1.31, 38.0], [4.88, 0.63, 38.24], [4.88, 10.47, 36.98], [3.66, 9.59, 36.96], [3.66, 8.68, 35.64], [4.88, 0.59, 35.66], [4.88, 10.47, 34.39], [3.66, 9.57, 34.39], [3.66, 1.5, 33.11], [4.88, 0.59, 33.11], [4.88, 10.47, 31.83], [3.66, 9.57, 31.83], [3.66, 8.68, 30.56], [4.88, 0.59, 30.56], [4.88, 10.47, 29.28], [3.66, 9.57, 29.28], [3.67, 8.67, 28.0], [0.01, 0.58, 28.01], [0.01, 10.48, 26.68], [3.66, 9.58, 26.72], [3.68, 8.64, 25.52], [0.04, 0.6, 25.43], [3.66, 4.9, 38.0], [4.88, 4.22, 38.24], [4.88, 3.29, 36.98], [3.66, 2.41, 36.96], [3.66, 1.5, 35.64], [4.88, 4.18, 35.66], [4.88, 3.29, 34.39], [3.66, 2.39, 34.39], [3.66, 5.09, 33.11], [4.88, 4.18, 33.11], [4.88, 3.29, 31.83], [3.66, 2.39, 31.83], [3.66, 1.5, 30.56], [4.88, 4.18, 30.56], [4.88, 3.29, 29.28], [3.66, 2.39, 29.28], [3.67, 1.49, 28.02], [4.88, 4.18, 28.02], [0.01, 3.27, 26.69], [3.67, 2.37, 26.73], [3.69, 1.29, 25.67], [4.87, 4.16, 25.51], [3.66, 8.49, 38.0], [4.88, 7.81, 38.24], [4.88, 6.88, 36.98], [3.66, 6.0, 36.96], [3.66, 5.09, 35.64], [4.88, 7.77, 35.66], [4.88, 6.88, 34.39], [3.66, 5.98, 34.39], [3.66, 8.68, 33.11], [4.88, 7.77, 33.11], [4.88, 6.88, 31.83], [3.66, 5.98, 31.83], [3.66, 5.09, 30.56], [4.88, 7.77, 30.56], [4.88, 6.88, 29.28], [3.66, 5.98, 29.28], [3.66, 5.08, 28.02], [4.88, 7.78, 28.02], [4.88, 6.87, 26.69], [3.66, 5.99, 26.7], [3.66, 4.85, 25.68], [4.87, 7.83, 25.51], [1.22, 1.31, 38.0], [2.44, 0.63, 38.24], [2.44, 10.47, 36.98], [1.22, 9.59, 36.96], [1.22, 8.68, 35.64], [2.44, 0.59, 35.66], [2.44, 10.47, 34.39], [1.22, 9.57, 34.39], [1.22, 1.5, 33.11], [2.44, 0.59, 33.11], [2.44, 10.47, 31.83], [1.22, 9.57, 31.83], [1.22, 8.68, 30.56], [2.44, 0.59, 30.56], [2.44, 10.47, 29.28], [1.22, 9.57, 29.28], [1.22, 8.67, 28.02], [2.44, 0.59, 28.02], [2.46, 10.49, 26.69], [1.23, 9.6, 26.72], [1.18, 8.52, 25.7], [2.46, 0.61, 25.48], [1.22, 4.9, 38.0], [2.44, 4.22, 38.24], [2.44, 3.29, 36.98], [1.22, 2.41, 36.96], [1.22, 1.5, 35.64], [2.44, 4.18, 35.66], [2.44, 3.29, 34.39], [1.22, 2.39, 34.39], [1.22, 5.09, 33.11], [2.44, 4.18, 33.11], [2.44, 3.29, 31.83], [1.22, 2.39, 31.83], [1.22, 1.5, 30.56], [2.44, 4.18, 30.56], [2.44, 3.29, 29.28], [1.22, 2.39, 29.28], [1.22, 1.5, 28.01], [2.44, 4.18, 28.03], [2.44, 3.27, 26.7], [1.22, 2.38, 26.74], [1.26, 1.42, 25.49], [2.45, 4.17, 25.53], [1.22, 8.49, 38.0], [2.44, 7.81, 38.24], [2.44, 6.88, 36.98], [1.22, 6.0, 36.96], [1.22, 5.09, 35.64], [2.44, 7.77, 35.66], [2.44, 6.88, 34.39], [1.22, 5.98, 34.39], [1.22, 8.68, 33.11], [2.44, 7.77, 33.11], [2.44, 6.88, 31.83], [1.22, 5.98, 31.83], [1.22, 5.09, 30.56], [2.44, 7.77, 30.56], [2.44, 6.88, 29.28], [1.22, 5.98, 29.28], [1.22, 5.09, 27.99], [2.44, 7.77, 27.98], [2.42, 6.83, 26.67], [1.2, 5.98, 26.72], [1.21, 4.95, 25.44], [2.42, 7.84, 25.39]], "relaxed_positions_A": [[3.17, 4.91, 6.56], [0.87, 0.3, 7.74], [1.58, 3.0, 7.72], [0.08, 1.94, 8.48], [2.44, 4.66, 8.29], [3.28, 0.95, 8.84], [4.01, 3.64, 8.82], [1.68, 4.38, 10.11], [0.84, 1.69, 10.26], [3.33, 2.42, 11.39], [4.09, 5.15, 11.4], [2.43, 4.13, 11.96], [0.01, 1.43, 12.0], [0.8, 3.12, 12.56], [1.59, 0.46, 12.58], [4.09, 1.19, 13.76], [3.23, 3.89, 13.82], [0.85, 4.62, 15.0], [1.64, 1.96, 15.02], [0.0, 0.95, 15.59], [2.44, 3.65, 15.59], [3.24, 5.33, 16.17], [4.03, 2.68, 16.18], [1.65, 3.4, 17.36], [0.79, 0.72, 17.43], [3.3, 1.45, 18.6], [4.09, 4.18, 18.62], [2.43, 3.16, 19.13], [-0.0, 0.46, 19.21], [0.82, 2.13, 19.77], [1.58, 4.9, 19.75], [4.2, 0.19, 21.01], [3.26, 2.84, 20.92], [0.75, 3.56, 21.95], [1.6, 0.88, 22.21], [0.13, 0.13, 23.35], [2.33, 2.64, 22.58], [3.13, 4.37, 22.9], [3.91, 1.78, 23.26], [1.23, 2.36, 24.23], [3.17, 10.29, 6.56], [0.87, 5.69, 7.74], [1.58, 8.38, 7.72], [0.08, 7.33, 8.48], [2.44, 10.05, 8.29], [3.28, 6.34, 8.84], [4.01, 9.02, 8.82], [1.68, 9.76, 10.11], [0.84, 7.07, 10.26], [3.33, 7.8, 11.39], [4.09, 10.53, 11.4], [2.43, 9.52, 11.96], [0.01, 6.82, 12.0], [0.8, 8.5, 12.56], [1.59, 5.85, 12.58], [4.09, 6.57, 13.76], [3.23, 9.28, 13.82], [0.85, 10.0, 15.0], [1.64, 7.35, 15.02], [0.0, 6.34, 15.59], [2.44, 9.03, 15.59], [3.24, 10.72, 16.17], [4.03, 8.06, 16.18], [1.65, 8.79, 17.36], [0.79, 6.11, 17.43], [3.3, 6.83, 18.6], [4.09, 9.56, 18.62], [2.46, 8.56, 19.26], [4.88, 5.87, 19.16], [0.77, 7.56, 19.72], [1.57, 10.26, 19.8], [4.07, 5.63, 20.9], [3.02, 8.43, 21.23], [0.97, 9.17, 22.95], [1.57, 6.63, 22.13], [0.11, 5.27, 22.62], [2.52, 8.0, 23.11], [3.54, 9.51, 23.9], [4.02, 6.82, 23.26], [1.19, 5.76, 24.24], [3.64, 1.34, 38.01], [4.86, 0.66, 38.24], [4.86, 10.5, 36.99], [3.64, 9.62, 36.97], [3.64, 8.71, 35.65], [4.86, 0.63, 35.67], [4.86, 10.51, 34.4], [3.64, 9.6, 34.4], [3.64, 1.53, 33.12], [4.86, 0.63, 33.12], [4.86, 10.51, 31.84], [3.64, 9.6, 31.84], [3.64, 8.71, 30.56], [4.86, 0.63, 30.56], [4.86, 10.51, 29.28], [3.64, 9.6, 29.28], [3.65, 8.71, 28.01], [-0.02, 0.62, 28.0], [-0.01, 10.52, 26.69], [3.64, 9.63, 26.71], [3.66, 8.66, 25.57], [0.01, 0.66, 25.41], [3.64, 4.93, 38.01], [4.86, 4.25, 38.24], [4.86, 3.32, 36.99], [3.64, 2.44, 36.97], [3.64, 1.53, 35.65], [4.86, 4.22, 35.67], [4.86, 3.33, 34.4], [3.64, 2.42, 34.4], [3.64, 5.12, 33.12], [4.86, 4.22, 33.12], [4.86, 3.33, 31.84], [3.64, 2.42, 31.84], [3.64, 1.53, 30.56], [4.86, 4.22, 30.56], [4.86, 3.33, 29.28], [3.64, 2.42, 29.28], [3.64, 1.52, 28.02], [4.86, 4.22, 28.01], [-0.01, 3.31, 26.69], [3.65, 2.41, 26.73], [3.65, 1.36, 25.67], [4.85, 4.21, 25.48], [3.64, 8.52, 38.01], [4.86, 7.84, 38.24], [4.86, 6.91, 36.99], [3.64, 6.03, 36.97], [3.64, 5.12, 35.65], [4.86, 7.81, 35.67], [4.86, 6.92, 34.4], [3.64, 6.01, 34.4], [3.64, 8.71, 33.12], [4.86, 7.81, 33.12], [4.86, 6.92, 31.84], [3.64, 6.01, 31.84], [3.64, 5.12, 30.56], [4.86, 7.81, 30.56], [4.86, 6.92, 29.28], [3.64, 6.01, 29.28], [3.64, 5.11, 28.02], [4.86, 7.81, 28.01], [4.86, 6.91, 26.68], [3.64, 6.04, 26.67], [3.64, 4.89, 25.67], [4.85, 7.89, 25.47], [1.2, 1.34, 38.01], [2.42, 0.66, 38.24], [2.42, 10.5, 36.99], [1.2, 9.62, 36.97], [1.2, 8.71, 35.65], [2.42, 0.63, 35.67], [2.42, 10.51, 34.4], [1.2, 9.6, 34.4], [1.2, 1.53, 33.12], [2.42, 0.63, 33.12], [2.42, 10.51, 31.84], [1.2, 9.6, 31.84], [1.2, 8.71, 30.56], [2.42, 0.63, 30.56], [2.42, 10.51, 29.28], [1.2, 9.6, 29.28], [1.2, 8.71, 28.02], [2.42, 0.62, 28.02], [2.43, 10.53, 26.69], [1.21, 9.63, 26.72], [1.16, 8.59, 25.66], [2.44, 0.66, 25.46], [1.2, 4.93, 38.01], [2.42, 4.25, 38.24], [2.42, 3.32, 36.99], [1.2, 2.44, 36.97], [1.2, 1.53, 35.65], [2.42, 4.22, 35.67], [2.42, 3.33, 34.4], [1.2, 2.42, 34.4], [1.2, 5.12, 33.12], [2.42, 4.22, 33.12], [2.42, 3.33, 31.84], [1.2, 2.42, 31.84], [1.2, 1.53, 30.56], [2.42, 4.22, 30.56], [2.42, 3.33, 29.28], [1.2, 2.42, 29.28], [1.2, 1.53, 28.01], [2.42, 4.22, 28.02], [2.42, 3.32, 26.7], [1.2, 2.42, 26.73], [1.25, 1.49, 25.52], [2.43, 4.21, 25.51], [1.2, 8.52, 38.01], [2.42, 7.84, 38.24], [2.42, 6.91, 36.99], [1.2, 6.03, 36.97], [1.2, 5.12, 35.65], [2.42, 7.81, 35.67], [2.42, 6.92, 34.4], [1.2, 6.01, 34.4], [1.2, 8.71, 33.12], [2.42, 7.81, 33.12], [2.42, 6.92, 31.84], [1.2, 6.01, 31.84], [1.2, 5.12, 30.56], [2.42, 7.81, 30.56], [2.42, 6.92, 29.28], [1.2, 6.01, 29.28], [1.2, 5.12, 28.0], [2.42, 7.82, 27.97], [2.41, 6.87, 26.69], [1.19, 6.03, 26.7], [1.2, 5.0, 25.46], [2.4, 7.95, 25.29]], "largest_force_eV_per_A": 0.144}, "notes_on_the_results": {"warnings": ["ZnPtF₆'s bare levels, and so the dipole, are those of its partly filled plane, and may be far from a real surface's. So may the line-up, where the crystals hardly bond.", "The joined cell has rearranged, moving an atom of F in ZnPtF₆ by 2.1 Å, and another search could end elsewhere.", "The crystals have begun to react or mix, and the values include that. These atoms have lost at least half of their shortest bonds to their own crystal, and are bonded to the other: 1 F of ZnPtF₆ (from Pt to B)."]}, "run_times": ["structure search with the learned potential PET-MAD and D3 (212 atoms): 1,426 s on 16 vCPUs (AMD EPYC).", "r²SCAN+rVV10 potentials and edges of a bulk crystal in our DFT code, 2 runs (2 to 8 atoms): 5 to 7 s each on 16 vCPUs (AMD EPYC).", "HSE06 band edges of a bulk crystal in our DFT code, 2 runs (2 to 8 atoms): 6 to 16 s each on 16 vCPUs (AMD EPYC, Intel Xeon).", "r²SCAN+rVV10 relaxation of a slab in our DFT code, 3 runs (80 to 212 atoms): 50 to 1,549 s each on 16 vCPUs (AMD EPYC, Intel Xeon).", "r²SCAN+rVV10 single point of a slab in our DFT code, 3 runs (80 to 212 atoms): 36 to 321 s each on 16 vCPUs (AMD EPYC, Intel Xeon)."]}